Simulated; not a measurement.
{"material": "amorphous Si₆₉Al₃₁ oxynitride with 37% N", "family": "silicate, aluminate and oxynitride glasses", "design": {"Al": 31, "Mg": 0, "Sr": 0, "La": 0, "Y": 0, "Sc": 0, "Ta": 0, "Ti": 0, "nitrogen": 37}, "nominal_atomic_percent": {"Si": 26.98, "Al": 12.12, "O": 38.36, "N": 22.53}, "method": "One small cell of this glass, which a learned potential quenched from the melt. r²SCAN in the DFT code relaxed the atoms without spin, in a cell whose volume the potential had set, and HSE06 was run on the result. A gap lies between a cell's highest filled and lowest empty levels at Γ, so tail and defect states count. The formation energy is from the elements' crystals and O₂ and N₂ molecules, with no correction. The quench is many orders of magnitude faster than any real melt's, and the glass has no hydrogen or pores, so a deposited film may be denser or lighter. This composition may crystallise, unmix or lose nitrogen when it is really melted.", "check_against_measurements": "None of these values has been checked against measurements.", "atoms_in_the_cell": {"Al": 9, "N": 17, "O": 30, "Si": 21}, "shows_crystalline_order": false, "formation_energy_ev_per_atom": -2.21, "r2scan_gap_ev": 3.496, "hse06_gap_ev": 4.439, "relaxation": {"converged": true, "steps": 5, "energy_change_ev": -0.088, "largest_force_left_ev_per_angstrom": 0.036}, "structure_from_the_learned_potential": {"cubic_cell_side_angstrom": 9.802, "positions_angstrom": {"Al": [[4.518, 9.141, 2.801], [6.831, 0.649, 3.615], [8.703, 0.198, 8.117], [1.409, 9.729, 1.6], [5.379, 5.797, 8.666], [9.664, 2.232, 3.614], [8.779, 3.258, 6.416], [1.595, 3.841, 8.384], [8.223, 4.948, 8.875]], "N": [[0.361, 3.446, 2.335], [4.727, 4.184, 8.036], [0.84, 8.194, 0.735], [7.468, 4.234, 5.478], [2.301, 4.92, 7.056], [2.892, 9.245, 8.946], [3.393, 2.978, 5.494], [7.9, 2.078, 3.764], [8.999, 5.644, 0.568], [4.829, 5.431, 5.559], [2.005, 2.193, 7.713], [1.675, 1.43, 0.636], [9.604, 4.435, 7.691], [0.064, 6.366, 2.796], [4.196, 5.283, 2.551], [5.453, 3.18, 3.536], [0.624, 9.772, 8.239]], "O": [[5.808, 8.896, 9.47], [4.963, 3.131, 0.781], [5.809, 2.123, 5.885], [4.282, 7.084, 8.381], [0.89, 8.292, 4.558], [2.182, 0.657, 5.374], [8.341, 8.611, 7.132], [6.167, 9.715, 2.062], [7.706, 4.595, 2.766], [4.907, 0.662, 4.025], [6.061, 9.49, 6.684], [0.971, 7.039, 7.974], [5.588, 1.627, 8.45], [2.546, 6.4, 4.311], [0.624, 0.666, 3.156], [7.962, 8.036, 1.329], [6.917, 5.783, 7.718], [5.8, 6.08, 0.568], [4.934, 7.416, 3.362], [1.982, 4.076, 0.237], [7.944, 0.423, 9.688], [0.447, 2.608, 5.393], [7.572, 9.255, 4.568], [6.878, 7.052, 5.526], [7.121, 3.644, 9.2], [7.998, 1.651, 7.156], [2.724, 9.336, 2.91], [3.006, 2.862, 2.449], [0.263, 6.014, 5.516], [4.1, 7.961, 1.185]], "Si": [[0.841, 5.725, 7.0], [9.202, 4.863, 2.112], [1.726, 2.975, 1.389], [1.294, 8.357, 8.865], [5.592, 3.143, 9.074], [6.568, 5.566, 6.046], [6.345, 1.234, 7.087], [0.928, 6.702, 4.21], [4.704, 2.202, 4.711], [4.862, 6.585, 1.75], [4.104, 6.045, 4.118], [4.442, 3.613, 2.234], [7.26, 8.557, 5.966], [7.028, 9.211, 0.701], [1.897, 0.917, 8.811], [7.122, 3.565, 3.894], [9.382, 7.164, 1.28], [1.636, 9.614, 4.15], [4.28, 8.376, 9.31], [1.989, 2.154, 6.029], [3.815, 4.371, 6.577]]}}, "structure_relaxed_by_dft": {"cubic_cell_side_angstrom": 9.802, "positions_angstrom": {"Al": [[4.525, 9.137, 2.793], [6.849, 0.649, 3.622], [8.705, 0.173, 8.108], [1.395, 9.745, 1.557], [5.363, 5.816, 8.673], [9.67, 2.241, 3.6], [8.773, 3.25, 6.413], [1.604, 3.845, 8.378], [8.228, 4.943, 8.871]], "N": [[0.358, 3.46, 2.331], [4.738, 4.185, 8.042], [0.791, 8.202, 0.731], [7.477, 4.243, 5.472], [2.3, 4.923, 7.037], [2.871, 9.243, 9.002], [3.399, 2.97, 5.501], [7.912, 2.08, 3.776], [8.981, 5.648, 0.574], [4.833, 5.433, 5.574], [2.018, 2.195, 7.718], [1.644, 1.461, 0.618], [9.609, 4.432, 7.69], [0.045, 6.362, 2.8], [4.226, 5.271, 2.572], [5.462, 3.156, 3.53], [0.637, 9.761, 8.205]], "O": [[5.815, 8.88, 9.46], [4.99, 3.167, 0.775], [5.811, 2.138, 5.892], [4.243, 7.086, 8.413], [0.904, 8.301, 4.53], [2.183, 0.658, 5.363], [8.327, 8.568, 7.146], [6.166, 9.741, 2.06], [7.702, 4.598, 2.767], [4.912, 0.642, 4.045], [6.064, 9.496, 6.674], [0.951, 7.011, 8.008], [5.585, 1.627, 8.454], [2.54, 6.383, 4.299], [0.622, 0.668, 3.143], [7.925, 8.022, 1.35], [6.911, 5.796, 7.722], [5.796, 6.072, 0.573], [4.932, 7.407, 3.371], [1.976, 4.102, 0.229], [7.976, 0.398, 9.695], [0.456, 2.606, 5.389], [7.589, 9.246, 4.565], [6.866, 7.051, 5.509], [7.147, 3.624, 9.194], [7.993, 1.629, 7.149], [2.73, 9.358, 2.893], [3.007, 2.877, 2.424], [0.258, 6.045, 5.52], [4.137, 7.964, 1.214]], "Si": [[0.838, 5.726, 6.996], [9.193, 4.865, 2.107], [1.715, 3.002, 1.373], [1.278, 8.349, 8.865], [5.615, 3.144, 9.067], [6.577, 5.568, 6.061], [6.338, 1.232, 7.084], [0.919, 6.709, 4.201], [4.713, 2.189, 4.717], [4.885, 6.572, 1.769], [4.105, 6.043, 4.131], [4.452, 3.604, 2.23], [7.26, 8.548, 5.965], [7.027, 9.21, 0.694], [1.888, 0.916, 8.804], [7.129, 3.563, 3.89], [9.358, 7.162, 1.296], [1.642, 9.63, 4.128], [4.274, 8.385, 9.33], [1.99, 2.154, 6.035], [3.823, 4.372, 6.59]]}}, "run_times": ["a learned potential's quench at 7 K/ps in LAMMPS, 4 melts to a run, 4 runs (399 to 404 atoms): 3,600 to 4,144 s each on 4 vCPUs (AMD EPYC).", "a learned potential's quench of 6 small cells in LAMMPS (79 atoms): 227 s on 4 vCPUs (AMD EPYC).", "r²SCAN relaxation, 6 runs (77 to 79 atoms): 15 to 54 s each on 16 vCPUs (AMD EPYC, Intel Xeon).", "r²SCAN single point, 6 runs (77 to 79 atoms): 5 to 14 s each on 16 vCPUs (AMD EPYC, Intel Xeon).", "HSE06 single point, 6 runs (77 to 79 atoms): 11 to 26 s each on 16 vCPUs (AMD EPYC, Intel Xeon)."]}